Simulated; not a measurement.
{"property": "how strain changes a point defect's energies", "host": "α-quartz", "formula": "SiO2", "defect": "Ge on a site of Si paired with Mg on a site of Si", "symbol": "Ge_Si–Mg_Si", "method": "Plane-wave PAW DFT, in a supercell of 144 sites with one k-point away from Γ, Gaussian smearing of 0.01 eV and no symmetry, at 0 K and without vibrations, dispersion or spin–orbit coupling. Each charge starts from its own lowest site, structure and spin, which a search of many sites, rebonded shapes and random moves had found in r²SCAN and HSE06, without strain and with an older build. HSE06 relaxed the atoms to 0.005 eV/Å without strain, and to 0.01 at each strain of the series. DD-r²SCAN and r²SCAN each moved the atoms again, without strain. Each method has its own lattice and elastic constants, and its cutoff's middle is 510 eV in HSE06, 570 eV in DD-r²SCAN and 570 eV in r²SCAN. DD-r²SCAN is a dielectric-dependent global hybrid on r²SCAN, whose 41.7% of exact exchange is the inverse of r²SCAN's optical permittivity. G₀W₀ gives only the slope of the host's gap, on r²SCAN's orbitals and lattice and among 4×4×2 k-points, and warned that its gap or screening isn't converged. Each relaxed cell was searched for lower electronic states, with an open shell's net spin held. A strained one starts from the unstrained structure and magnetic order, so another form may come lower under strain. Dipoles come from the stress less the perfect supercell's, averaged over the defect's own symmetry. Charged formation energies have Kumagai and Oba's correction, with r²SCAN's static permittivity and its slope in the strain. Their dipoles take the band edge's own slope, in place of the program's estimated offset.", "known_error": "Against measurements, and as a share of their mean size, HSE06 missed the volumes of 12 dopants in Si, Ge, GaAs and diamond by 20% on average, the pressure shifts of 16 levels in Si, Ge, GaAs and InP by 19%, and the traceless dipoles of 6 defects in Si and diamond by 26%, with every clear sign right. Most of those levels' shifts are largely the band's own. No other host was checked, and so no oxide or nitride.", "definitions": "Strain and stress are positive in tension. The conventional cell's a lies along x and its b in the plane of x and y, and tensors are listed as xx, yy, zz, yz, xz and xy. The elastic dipole is minus the formation energy's slope in the strain, with the atoms' chemical potentials fixed. The relaxation volume is that energy's slope in the pressure, where 1 Å³ is 6.24 meV/GPa. It's the crystal's change of volume at a fixed number of sites. An atom's listed neighbours are only its nearest, and may leave out bonds that are over about a tenth longer. A charged defect's values depend on where its electrons go, and have the Fermi level tied to the valence band's top unless they name the conduction band. Where a strain splits either edge, dipoles and slopes take its mean, while the series takes the highest valence state and the lowest conduction one. Under biaxial strain the crystal is a film on the named plane with a free face, and under uniaxial stress a bar along the named direction with free sides, both by linear elasticity. Slopes are for the printed orientation under each equivalent plane or direction. The series takes at each sign the one that lowers the energy most, as if the defect could turn. Each charge is oriented and turned by itself, so the difference of two charges' printed slopes needn't be a level's. The values hold only for the printed form and its copies under the host's symmetry. Any form on an unlike site or along an unlike bond wasn't strained, though it can lie close in energy and have slopes of the other sign.", "notes": ["In this host relaxation volumes, and the slopes that follow from them, can depend on the supercell's size. In r²SCAN a larger supercell changed 5 of 14 tested states' relaxation volumes in this host by 12 to 26%.", "A charged state's volume from the pressure series' energies is rough in this host. A level that involves a strongly relaxed state can depend on the cell. ", "By the search it can also take the charge +1 and +2, at which it wasn't strained.", "All the methods share a supercell and k-point that needn't have the host's symmetry. Where an unpaired electron has nearly equal orbitals to choose from, that can pick one or turn the dipole.", "In HSE06 even the far atoms around the charge 0 moved by a mean 0.13 Å, so its dipole probably depends on the supercell."], "host_crystal": {"space_group": "P3_221", "a_b_c_Å": {"HSE06": [4.982, 4.982, 5.467], "DD-r²SCAN": [4.904, 4.904, 5.392], "r²SCAN": [4.919, 4.919, 5.416]}, "volume_per_atom_Å3": {"HSE06": 13.06, "DD-r²SCAN": 12.48, "r²SCAN": 12.61}, "bulk_modulus_GPa": {"HSE06": 32, "DD-r²SCAN": 36, "r²SCAN": 38}, "elastic_constants_in_HSE06_GPa": {"C11": 87, "C12": -3, "C13": 7, "C14": 20, "C24": -20, "C33": 94, "C44": 55, "C56": 20, "C66": 45}, "band_gap_eV": {"HSE06": 7.7, "DD-r²SCAN": 10.63, "r²SCAN": 6.61}, "gap_under_pressure_meV_per_GPa": {"HSE06": 105.0, "DD-r²SCAN": 129.0, "r²SCAN": 93.1, "G₀W₀": 77.2}, "dipole_to_add_per_unit_charge_for_the_conduction_band_in_HSE06_eV": [3.5, 3.5, 3.0, 0.0, 0.0, 0.0]}, "states": [{"charge": 0, "net_spin_μB": 0, "structure_in_HSE06": {"point_group_within_0.1_Å": "1", "in_words": "One Ge has 4 O at 1.69 to 1.87 Å, and lies 0.38 Å from a site of Si, which in the perfect crystal has 4 neighbours at a mean 1.61 Å. One Mg has 2 O at 1.79 to 1.82 Å and 2 O at 1.99 to 2.06 Å, and lies 0.45 Å from a site of Si, which in the perfect crystal has 4 neighbours at a mean 1.61 Å. One O lies between the sites, with 1 O at 1.47 Å, 1 Si at 1.71 Å and 1 Mg at 1.99 Å. A site of O, which in the perfect crystal has 2 neighbours at a mean 1.61 Å, is empty, with 1 Si at 1.78 Å and 1 Mg at 1.97 Å from its middle. A site of O, which in the perfect crystal has 2 neighbours at a mean 1.61 Å, is empty, with 1 Ge at 1.64 Å and 1 Mg at 1.82 Å from its middle. In all, the count of empty sites is 2, and that of guests and atoms off their own sites 4. The host's other largest moves are O by 0.49 Å, O by 0.48 Å, O by 0.45 Å and O by 0.44 Å.", "nearest_atoms_Å": ["Ge 1.55 -0.12 1.50", "O -0.30 -0.89 -0.60", "Mg -1.34 0.68 0.04", "O 0.64 0.13 -0.12", "Si 0.33 -1.92 -1.82", "O 0.81 -1.46 2.22", "O 3.15 -0.42 0.97", "O 1.52 1.29 2.51", "O -1.60 2.05 -1.09", "O -2.10 -0.04 1.52", "O 1.34 -2.79 -0.96", "O -1.83 3.35 -3.32"]}, "Bader_charges_and_volumes_in_HSE06": "Ge +2.59 e and 7.8 Å³; Mg +1.75 e and 5.7 Å³; O -0.86 e and 14.8 Å³; the perfect host's O -1.68 e and 18.2 Å³; the perfect host's Si +3.35 e and 2.7 Å³", "elastic_dipole_eV": {"HSE06": [7.1, 9.5, 0.3, -7.5, -5.1, -8.1], "DD-r²SCAN": [5.7, 9.4, -0.4, -9.7, -6.4, -8.9], "r²SCAN": [5.2, 8.4, -0.5, -9.8, -6.0, -8.2]}, "relaxation_volume_Å3": {"HSE06": 29.9, "DD-r²SCAN": 23.7, "r²SCAN": 20.1}, "slopes_of_the_formation_energy": {"meV_per_%_of_biaxial_strain": {"(0 0 1)": {"HSE06": -165, "DD-r²SCAN": -152, "r²SCAN": -136}}, "meV_per_%_of_strain_under_uniaxial_stress": {"[1 0 0]": {"HSE06": -94, "DD-r²SCAN": -84, "r²SCAN": -73}, "[1 1 0]": {"HSE06": -14, "DD-r²SCAN": 10, "r²SCAN": 15}, "[0 1 0]": {"HSE06": -128, "DD-r²SCAN": -121, "r²SCAN": -113}}}}, {"charge": -1, "net_spin_μB": 1, "structure_in_HSE06": {"point_group_within_0.04_Å": "1", "in_words": "One Ge has 4 O at 1.72 to 1.76 Å, and lies on a site of Si, which in the perfect crystal has 4 neighbours at a mean 1.61 Å. One Mg has 3 O at 1.84 to 1.88 Å and 1 O at 2.03 Å, and lies 0.45 Å from a site of Si, which in the perfect crystal has 4 neighbours at a mean 1.61 Å. The host's other largest moves are O by 0.52 Å, O by 0.50 Å, O by 0.39 Å and O by 0.39 Å. The largest moments, in μB, are 0.74 on O and 0.14 on O.", "nearest_atoms_Å": ["Ge 0.40 -1.37 -0.97", "Mg -0.46 1.34 0.97", "O 1.36 -0.66 -2.21", "O -0.55 -2.66 -1.59", "O 1.43 -1.98 0.27", "O -0.72 -0.13 -0.41", "O -1.12 2.80 0.07", "O 1.33 1.29 1.41", "O -1.61 0.40 2.12", "O -1.37 3.74 -2.38", "O 3.63 0.40 2.16"]}, "Bader_charges_and_volumes_in_HSE06": "Ge +2.61 e and 7.6 Å³; Mg +1.75 e and 5.0 Å³", "elastic_dipole_eV": {"HSE06": [4.8, 3.4, 0.8, -2.4, 2.4, -2.1], "DD-r²SCAN": [5.7, 4.2, 2.0, -2.3, 1.6, -2.5], "r²SCAN": [5.7, 3.9, 2.5, -1.6, 1.8, -2.2]}, "relaxation_volume_Å3": {"HSE06": 15.8, "DD-r²SCAN": 18.2, "r²SCAN": 17.5}, "relaxation_volume_with_the_Fermi_level_at_the_conduction_band_Å3": {"HSE06": -1.0, "DD-r²SCAN": -2.4, "r²SCAN": 2.6}, "slopes_of_the_formation_energy": {"meV_per_%_of_biaxial_strain": {"(0 0 1)": {"HSE06": -81, "DD-r²SCAN": -95, "r²SCAN": -90}}, "meV_per_%_of_strain_under_uniaxial_stress": {"[1 0 0]": {"HSE06": -55, "DD-r²SCAN": -59, "r²SCAN": -54}, "[1 1 0]": {"HSE06": -3, "DD-r²SCAN": -1, "r²SCAN": -2}, "[0 1 0]": {"HSE06": -57, "DD-r²SCAN": -62, "r²SCAN": -57}}}}, {"charge": -2, "net_spin_μB": 0, "structure_in_HSE06": {"point_group_within_0.1_Å": "1", "in_words": "One Mg has 4 O at 1.89 to 1.91 Å, and lies 0.23 Å from a site of Si, which in the perfect crystal has 4 neighbours at a mean 1.61 Å. One Ge has 4 O at 1.66 to 1.77 Å, and lies on a site of Si, which in the perfect crystal has 4 neighbours at a mean 1.61 Å. The host's other largest moves are O by 0.53 Å, O by 0.46 Å, O by 0.42 Å and O by 0.38 Å.", "nearest_atoms_Å": ["Mg -0.85 0.98 -0.94", "Ge 0.80 -1.01 0.94", "O 0.27 0.51 0.53", "O 0.84 -2.28 -0.28", "O 2.45 -0.97 1.51", "O -0.19 -1.74 2.21", "O -1.93 2.39 -0.30", "O -1.89 -0.50 -1.48", "O 0.27 1.55 -2.35", "O -2.30 4.83 0.44"]}, "Bader_charges_and_volumes_in_HSE06": "Mg +1.75 e and 4.9 Å³; Ge +2.58 e and 7.7 Å³", "elastic_dipole_eV": {"HSE06": [1.1, 7.3, 1.6, -0.3, -0.9, -0.6], "DD-r²SCAN": [1.9, 7.5, 2.0, -0.7, -0.9, -0.7], "r²SCAN": [2.1, 7.6, 2.4, -0.4, -0.9, -0.5]}, "relaxation_volume_Å3": {"HSE06": 17.3, "DD-r²SCAN": 17.4, "r²SCAN": 17.6}, "relaxation_volume_with_the_Fermi_level_at_the_conduction_band_Å3": {"HSE06": -16.4, "DD-r²SCAN": -23.9, "r²SCAN": -12.3}, "slopes_of_the_formation_energy": {"meV_per_%_of_biaxial_strain": {"(0 0 1)": {"HSE06": -82, "DD-r²SCAN": -90, "r²SCAN": -91}}, "meV_per_%_of_strain_under_uniaxial_stress": {"[1 0 0]": {"HSE06": -8, "DD-r²SCAN": -9, "r²SCAN": -7}, "[1 1 0]": {"HSE06": -52, "DD-r²SCAN": -49, "r²SCAN": -51}, "[0 1 0]": {"HSE06": -57, "DD-r²SCAN": -57, "r²SCAN": -56}}}}], "levels": [{"transition": "(0/-1)", "notes": ["These charges' lowest forms are different centres, on unlike sites, along unlike axes or with their parts exchanged. So this level and its shifts hold only if the defect can move from one to the other."], "above_the_valence_band_eV": {"HSE06": 2.32, "DD-r²SCAN": 3.63, "r²SCAN": 0.98}, "growth_of_its_distance_from_the_valence_band_meV_per_GPa": {"HSE06": -88, "DD-r²SCAN": -34, "r²SCAN": -16}, "growth_of_its_distance_from_the_conduction_band_meV_per_GPa": {"HSE06": 193, "DD-r²SCAN": 163, "r²SCAN": 109}}, {"transition": "(-1/-2)", "above_the_valence_band_eV": {"HSE06": 3.0, "DD-r²SCAN": 4.88, "r²SCAN": 2.38}, "growth_of_its_distance_from_the_valence_band_meV_per_GPa": {"HSE06": 9, "DD-r²SCAN": -5, "r²SCAN": 0}, "growth_of_its_distance_from_the_conduction_band_meV_per_GPa": {"HSE06": 96, "DD-r²SCAN": 134, "r²SCAN": 93}}], "agreement_of_the_methods": "Each of the defect's volumes and slopes has 3 methods. Of the 20 that aren't close to zero, they differ on the sign of 3 (the uniaxial slope for the charge 0 on [1 1 0], the volume of the charge -1 at the conduction band and the shift of (-1/-2) from the valence band), and their range is a median 20% of the largest size. They differ on the order of the charges' volumes.", "series_in_HSE06": {"hydrostatic_pressure": {"volume_change_%": [-1.5, 0.0, 1.5], "pressure_GPa": [0.52, 0.0, -0.45], "band_gap_eV": [7.754, 7.702, 7.649], "charge_0": {"change_in_formation_energy_meV": [87, 0, -89], "mean_distance_from_Ge_to_its_4_nearest_O_Å": [1.751, 1.752, 1.751], "mean_distance_from_Mg_to_its_3_nearest_O_Å": [1.869, 1.869, 1.87]}, "charge_-1": {"change_in_formation_energy_meV": [48, 0, -49], "mean_distance_from_Ge_to_its_4_nearest_O_Å": [1.732, 1.732, 1.732], "mean_distance_from_Mg_to_its_4_nearest_O_Å": [1.895, 1.899, 1.902]}, "charge_-2": {"change_in_formation_energy_meV": [53, 0, -54], "mean_distance_from_Mg_to_its_4_nearest_O_Å": [1.894, 1.895, 1.897], "mean_distance_from_Ge_to_its_4_nearest_O_Å": [1.735, 1.735, 1.735]}, "(0/-1)_between_different_centres_above_the_valence_band_eV": [2.285, 2.324, 2.365], "(-1/-2)_above_the_valence_band_eV": [3.009, 3.004, 2.999]}, "biaxial_strain_on_(0 0 1)": {"strain_%": [-2.0, -1.0, 0.0, 1.0, 2.0], "stress_GPa": [-1.82, -0.88, 0.0, 0.78, 1.53], "volume_change_per_unit_strain": 1.85, "band_gap_eV": [7.834, 7.768, 7.702, 7.633, 7.55], "rise_of_the_valence_top_beyond_its_mean_slope_meV": [-1, -1, 0, 4, 21], "charge_0": {"change_in_formation_energy_meV": [294, 156, 0, -168, -329], "mean_distance_from_Ge_to_its_4_nearest_O_Å": [1.751, 1.752, 1.752, 1.751, 1.751], "mean_distance_from_Mg_to_its_3_nearest_O_Å": [1.873, 1.869, 1.869, 1.87, 1.872]}, "charge_-1": {"change_in_formation_energy_meV": [164, 82, 0, -83, -174], "mean_distance_from_Ge_to_its_4_nearest_O_Å": [1.731, 1.732, 1.732, 1.732, 1.732], "mean_distance_from_Mg_to_its_4_nearest_O_Å": [1.893, 1.896, 1.899, 1.903, 1.907]}, "charge_-2": {"change_in_formation_energy_meV": [164, 82, 0, -85, -189], "mean_distance_from_Mg_to_its_4_nearest_O_Å": [1.891, 1.893, 1.895, 1.898, 1.9], "mean_distance_from_Ge_to_its_4_nearest_O_Å": [1.734, 1.734, 1.735, 1.736, 1.736]}, "(0/-1)_between_different_centres_above_the_valence_band_eV": [2.195, 2.25, 2.324, 2.41, 2.479], "(-1/-2)_above_the_valence_band_eV": [3.005, 3.005, 3.004, 3.002, 2.99]}, "uniaxial_stress_along_[1 0 0]_unless_another_is_named": {"strain_%": [-1.0, 0.0, 1.0], "stress_GPa": [-0.8, 0.0, 0.8], "volume_change_per_unit_strain": 0.89, "band_gap_eV": [7.733, 7.702, 7.657], "rise_of_the_valence_top_beyond_its_mean_slope_meV": [0, 0, 13], "charge_0": {"direction": ["[1 1 0]", null, "[0 1 0]"], "change_in_formation_energy_meV": [13, 0, -126], "mean_distance_from_Ge_to_its_4_nearest_O_Å": [1.751, 1.752, 1.751], "mean_distance_from_Mg_to_its_3_nearest_O_Å": [1.872, 1.869, 1.873]}, "charge_-1": {"direction": ["[1 1 0]", null, "[0 1 0]"], "change_in_formation_energy_meV": [2, 0, -72], "mean_distance_from_Ge_to_its_4_nearest_O_Å": [1.732, 1.732, 1.732], "mean_distance_from_Mg_to_its_4_nearest_O_Å": [1.9, 1.899, 1.902]}, "charge_-2": {"direction": ["[1 0 0]", null, "[0 1 0]"], "change_in_formation_energy_meV": [10, 0, -85], "mean_distance_from_Mg_to_its_4_nearest_O_Å": [1.895, 1.895, 1.897], "mean_distance_from_Ge_to_its_4_nearest_O_Å": [1.735, 1.735, 1.735]}, "(0/-1)_between_different_centres_above_the_valence_band_eV": [2.313, 2.324, 2.378], "(-1/-2)_above_the_valence_band_eV": [3.012, 3.004, 2.991]}}, "run_times": ["HSE06 relaxation and search for lower states of the perfect supercell, in the DFT code (144 atoms): 24 s on one H200.", "HSE06 relaxation and search for lower states, in the DFT code, 3 runs (144 atoms): 25 to 42 s each on one H100.", "HSE06 relaxations and searches for lower states under strain of the perfect supercell, in the DFT code, 2 runs (144 atoms): 36 to 37 s each on one H100.", "HSE06 relaxations and searches for lower states under strain of the perfect supercell, in the DFT code, 3 runs (144 atoms): 38 to 68 s each on one H200.", "HSE06 relaxations and searches for lower states under strain, in the DFT code, 3 runs (144 atoms): 150 to 219 s each on one H100.", "DD-r²SCAN relaxation and search for lower states of the perfect supercell, in the DFT code (144 atoms): 47 s on one H200.", "DD-r²SCAN relaxation and search for lower states, in the DFT code, 3 runs (144 atoms): 39 to 60 s each on one H100.", "r²SCAN relaxation and search for lower states of the perfect supercell, in the DFT code (144 atoms): 97 s on 8 vCPUs (AMD EPYC).", "r²SCAN relaxation and search for lower states, in the DFT code, 3 runs (144 atoms): 144 to 379 s each on 8 vCPUs (AMD EPYC 9755)."]}